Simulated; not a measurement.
{"material": "I4/mmm Pt₂Si(100) on Pm-3m RbCaF₃(100)", "family": "metals on semiconductors and insulators", "design": {"substrate": "RbCaF3", "film": "Pt2Si", "fit": 1}, "method": "One abrupt interface between two stoichiometric slabs in vacuum, at 0 K, with the film strained to the substrate. Indices are on the axes of each space group's standard setting. Each crystal was relaxed beforehand in r²SCAN+rVV10 in VASP. The learned potential PET-MAD ranked its faces and endings, and with D3 chose the arrangement, and but for magnetic metals and some other magnets set the film's thinning and inner displacements and each slab's far face, which DFT holds as they are. r²SCAN+rVV10 in our DFT code (PAW, 480 eV, dipole correction) relaxed up to 6 Å on each side of the interface, and the same atoms of each slab alone, for up to three pairs of endings. The values are those of the pair with the highest work of separation less the cost of its two cuts, which is the potential's less what the bare slabs gain in DFT. Band edges are those of the unstrained bulk crystals in HSE06, plus any spin–orbit shift from r²SCAN in VASP, lined up by the atoms' potentials in each slab's middle, and followed to the interface along any field there.", "check_against_measurements": {"summary": "The barriers were compared with published measurements on 249 pairs, whatever face was measured and with a pair's two barriers related by its measured gap, and were 0.45 eV off for electrons and 0.53 for holes (root mean square), with the largest misses on wide gaps. Their differences between two substrates under one metal beat predicting none, though for electrons only narrowly without the gaps of over 5 eV, but those between two metals on one substrate didn't: they were 0.44 eV off against 0.38, though 70% of those measured at 0.2 eV or more had the right sign. The works were compared with those of 62 pairs, mostly from liquid drops on ceramics or glass and then raised by 28% (the median by which the solid metals' calculated surface energies exceed their liquids' measured surface tensions), and were 0.76 J/m² too high on average, most of all on nitrides, SiC and diamond, and their differences were worse than predicting none (1.04 against 0.54 J/m²). The dipole is unchecked. Where two metals' barriers were calculated to differ by 0.65 eV or more, the measured difference was typically a third of that, so a ranking of metals is the calculation's, and may not hold in real contacts. The 25 electron barriers that were calculated at 0.6 eV or less, with 1.5 eV or more for holes, were 0.5 eV too low on average. About a fifth of the library was added after this comparison: most of its magnets, ordered alloys and semimetals, every crystal of over 24 atoms, and those with Pr, Nd or a noble gas. Eleven electron barriers with those metals, seven of them Cr's, were then 0.77 eV off, or 0.43 without Cr on BN, which was 2.2 eV too low. Three more were stopped unfinished.", "properties": {"electron barrier": {"bar": "missed, with an error in a change of substrate of 0.63 eV, against a bar of 0.40 and 1.31 for predicting no change", "least_change_taken_as_resolved": "0.65 eV"}, "hole barrier": {"bar": "missed, with an error in a change of substrate of 0.80 eV, against a bar of 0.40 and 1.71 for predicting no change", "least_change_taken_as_resolved": "0.8 eV"}}, "failed": {"a barrier's change between two metals on one substrate": "an error of 0.44 eV, against a bar of 0.40 and 0.38 for predicting no change", "work of separation": "an error in a change of 1.04 J/m², against a bar of 0.45 and 0.54 for predicting no change"}}, "known_limit": "Against measurements of liquid metals on crystals with a gap, this method's works of separation did worse than predicting no change. They are those of ideal, clean faces, and can be many times the measured ones, above all on diamond, SiC and nitrides.", "warnings": ["Nothing tests how far the two crystals would react in time, or whether this interface could be grown. Other faces, endings or oxygen contents can give very different values."], "substrate": {"formula": "RbCaF3", "space_group": "Pm-3m", "lattice_lengths_A": [4.438, 4.438, 4.438], "face": "(100)", "cells_in_the_ending": 1, "outer_planes_before_relaxing": "CaF₂, RbF at 2.2 Å", "on_the_relaxed_bare_face": "each element's outermost atom lies at a depth of 0.0 Å for F, 0.0 Å for Ca and 2.1 Å for Rb", "hse06_gap_eV": 8.72, "r2scan_rvv10_gap_without_spin_orbit_coupling_eV": 7.38, "spin_orbit_coupling_included": true, "bare_ionisation_energy_eV": 8.13, "bare_electron_affinity_eV": -0.58}, "film": {"formula": "Pt2Si", "space_group": "I4/mmm", "lattice_lengths_A": [3.938, 3.938, 5.954], "face": "(100)", "cells_in_the_ending": 1, "outer_planes_before_relaxing": "Pt₂Si, Pt₂Si at 2.0 Å", "on_the_relaxed_bare_face": "each element's outermost atom lies at a depth of 0.0 Å for Si and 0.1 Å for Pt", "note": "The lattice lengths are the unstrained crystal's, and the bare levels the strained film's.", "bare_work_function_eV": 5.33}, "fit": "5 cells of Pt₂Si(100) on 6 of RbCaF₃(100), with [02-1] along [012], in 118.2 Å² and 240 atoms; the film is strained by +0.8% and +0.0% in the plane and −0.4% along its normal", "values": {"electron_barrier_eV": 4.26, "hole_barrier_eV": 4.46, "work_of_separation_J_per_m2": 0.5, "shortest_distance_across_A": 1.74, "interface_dipole_eV": 1.66}, "standard_errors": {}, "definitions": {"electron_barrier_eV": "The substrate's conduction edge less the Fermi level.", "hole_barrier_eV": "The Fermi level less the substrate's valence edge.", "work_of_separation_J_per_m2": "The energy to part the interface into two relaxed slabs, with the film still strained.", "shortest_distance_across_A": "The shortest distance between an atom of the substrate and one of the film.", "interface_dipole_eV": "How far joining raises the film's levels against the substrate's, from where a common vacuum level puts them."}, "search": ["the learned potential PET-MAD, with D3's dispersion, relaxed 32 placings of 2 pairs of endings, and has a work of separation of 0.62 J/m² for this one", "RbCaF₃ ends, before relaxing and in one cell of its face, in CaF₂, RbF at 2.2 Å", "Pt₂Si ends, before relaxing and in one cell of its face, in Pt₂Si, Pt₂Si at 2.0 Å"], "other_endings": ["in the same DFT with RbCaF₃ ending in RbF, CaF₂ at 2.2 Å, which ranks 0.06 J/m² behind: electron barrier 3.78 eV, hole barrier 4.93 eV, dipole +1.76 eV and work of separation 0.44 J/m², with a bare ionisation energy of 8.51 eV for RbCaF₃ and Si–F nearest across (its joined cell's furthest atom, of Si, moved 0.75 Å)"], "bonding": "shortest distance across 1.74 Å (Si–F, the film's atom first); contacts within 1.17 times their covalent radii and 0.7 Å of both atoms' shortest: Si–F 0.8 per nm² at 1.74 Å, Pt–Ca 5.1 per nm² at 3.08–3.62 Å, Si–Ca 1.7 per nm² at 3.18–3.20 Å", "structure": {"cell_A": [[4.438, 8.875, 0.0], [-8.875, 8.875, 0.0], [0.0, 0.0, 46.08]], "symbols": "Rb F Ca F F Rb F Ca F F Rb F Ca F F Rb F Ca F F Rb F Ca F F Rb F Ca F F Rb F Ca F F Rb F Ca F F Rb F Ca F F Rb F Ca F F Rb F Ca F F Rb F Ca F F Rb F Ca F F Rb F Ca F F Rb F Ca F F Rb F Ca F F Rb F Ca F F Rb F Ca F F Rb F Ca F F Rb F Ca F F Rb F Ca F F Rb F Ca F F Rb F Ca F F Rb F Ca F F Rb F Ca F F Rb F Ca F F Rb F Ca F F Rb F Ca F F Rb F Ca F F Rb F Ca F F Pt Pt Si Pt Pt Si Pt Pt Si Pt Pt Si Pt Pt Si Pt Pt Si Pt Pt Si Pt Pt Si Pt Pt Si Pt Pt Si Pt Pt Si Pt Pt Si Pt Pt Si Pt Pt Si Pt Pt Si Pt Pt Si Pt Pt Si Pt Pt Si Pt Pt Si Pt Pt Si Pt Pt Si Pt Pt Si Pt Pt Si Pt Pt Si Pt Pt Si Pt Pt Si Pt Pt Si Pt Pt Si Pt Pt Si Pt Pt Si", "substrate_atoms": 150, "positions_from_the_learned_potential_A": [[-0.0, 13.31, 6.98], [-2.22, 6.66, 6.76], [-2.22, 6.65, 8.97], [-4.44, 6.65, 9.0], [-2.22, 4.44, 9.0], [-0.01, 13.31, 11.23], [-2.22, 6.66, 11.2], [-2.22, 6.66, 13.41], [-4.44, 6.66, 13.41], [-2.22, 4.44, 13.41], [-0.0, 13.31, 15.63], [-2.22, 6.66, 15.63], [-2.22, 6.66, 17.85], [-4.44, 6.66, 17.85], [-2.22, 4.44, 17.85], [-0.0, 13.31, 20.07], [-2.22, 6.66, 20.07], [-2.22, 6.66, 22.29], [-4.44, 6.66, 22.29], [-2.22, 4.44, 22.29], [-0.03, 13.26, 24.48], [-1.96, 6.68, 24.49], [-2.26, 6.63, 26.64], [-4.43, 6.66, 26.21], [-2.14, 4.42, 26.46], [-4.44, 8.87, 6.98], [-2.22, 11.1, 6.76], [-2.22, 11.09, 8.97], [-4.44, 11.09, 9.0], [-2.22, 8.88, 9.0], [-4.44, 8.87, 11.23], [-2.22, 11.1, 11.2], [-2.22, 11.09, 13.41], [-4.44, 11.09, 13.41], [-2.22, 8.88, 13.41], [-4.44, 8.88, 15.63], [-2.22, 11.09, 15.63], [-2.22, 11.09, 17.85], [-4.44, 11.09, 17.85], [-2.22, 8.88, 17.85], [-4.44, 8.88, 20.07], [-2.22, 11.09, 20.07], [-2.22, 11.09, 22.29], [-4.44, 11.09, 22.29], [-2.22, 8.88, 22.29], [-4.37, 8.92, 24.49], [-2.21, 11.08, 24.49], [-2.22, 11.1, 26.69], [-4.41, 11.13, 26.37], [-2.24, 8.87, 26.55], [-4.44, 13.31, 6.98], [-6.66, 6.66, 6.76], [-2.22, 15.53, 8.97], [-4.44, 15.53, 9.0], [-2.22, 13.31, 9.0], [-4.44, 13.31, 11.23], [-6.66, 6.66, 11.2], [-6.66, 6.66, 13.41], [-4.44, 15.53, 13.41], [-2.22, 13.31, 13.41], [-4.44, 13.31, 15.63], [-6.66, 6.66, 15.63], [-6.66, 6.66, 17.85], [-4.44, 15.53, 17.85], [-2.22, 13.31, 17.85], [-4.44, 13.31, 20.07], [-6.66, 6.66, 20.07], [-6.66, 6.66, 22.29], [-4.44, 15.53, 22.29], [-2.22, 13.31, 22.29], [-4.41, 13.33, 24.5], [-2.49, 15.53, 24.49], [-6.61, 6.68, 26.64], [-4.41, 15.35, 27.04], [-2.19, 13.33, 26.52], [4.44, 8.87, 6.98], [-6.66, 11.1, 6.76], [-6.66, 11.09, 8.97], [-0.0, 2.21, 9.0], [-6.66, 8.88, 9.0], [4.43, 8.87, 11.23], [-6.66, 11.1, 11.2], [-6.66, 11.09, 13.41], [-0.0, 2.22, 13.41], [-6.66, 8.88, 13.41], [0.0, 0.0, 15.63], [-6.66, 11.09, 15.63], [-6.66, 11.09, 17.85], [-0.0, 2.22, 17.85], [-6.66, 8.88, 17.85], [0.0, 0.0, 20.07], [-6.66, 11.09, 20.07], [-6.66, 11.09, 22.29], [-0.0, 2.22, 22.29], [-6.66, 8.88, 22.29], [-4.45, 17.71, 24.42], [-6.9, 11.16, 24.52], [-6.54, 11.08, 26.67], [-0.0, 2.19, 27.35], [-6.74, 8.89, 26.46], [-0.0, 4.44, 6.98], [2.22, 6.66, 6.76], [2.21, 6.65, 8.97], [-0.0, 6.65, 9.0], [2.21, 4.44, 9.0], [-0.01, 4.43, 11.23], [2.22, 6.66, 11.2], [2.22, 6.66, 13.41], [-0.0, 6.66, 13.41], [2.22, 4.44, 13.41], [-0.0, 4.44, 15.63], [2.22, 6.66, 15.63], [2.22, 6.66, 17.85], [-0.0, 6.66, 17.85], [2.22, 4.44, 17.85], [-0.0, 4.44, 20.07], [2.22, 6.66, 20.07], [2.22, 6.66, 22.29], [-0.0, 6.66, 22.29], [2.22, 4.44, 22.29], [0.02, 4.49, 24.44], [2.23, 6.63, 24.6], [2.22, 6.66, 26.84], [-0.02, 6.82, 27.0], [2.04, 4.43, 26.65], [-0.0, 8.87, 6.98], [-2.22, 2.22, 6.76], [2.21, 11.09, 8.97], [-0.0, 11.09, 9.0], [2.21, 8.88, 9.0], [-0.01, 8.87, 11.23], [-2.22, 2.22, 11.2], [2.22, 11.09, 13.41], [-0.0, 11.09, 13.41], [2.22, 8.88, 13.41], [-0.0, 8.88, 15.63], [2.22, 11.09, 15.63], [2.22, 11.09, 17.85], [-0.0, 11.09, 17.85], [2.22, 8.88, 17.85], [-0.0, 8.88, 20.07], [2.22, 11.09, 20.07], [2.22, 11.09, 22.29], [-0.0, 11.09, 22.29], [2.22, 8.88, 22.29], [-0.03, 8.87, 24.52], [-2.0, 2.19, 24.52], [2.1, 11.1, 26.66], [-0.03, 11.06, 26.4], [2.39, 8.88, 26.57], [-3.37, 8.9, 39.24], [-4.62, 11.4, 39.23], [-5.77, 9.27, 39.32], [-6.45, 10.62, 37.31], [-5.09, 7.92, 37.31], [-2.66, 7.5, 37.43], [-3.33, 8.83, 35.38], [-4.66, 11.49, 35.38], [-5.77, 9.27, 35.39], [-6.44, 10.6, 33.42], [-5.12, 7.95, 33.43], [-2.67, 7.5, 33.42], [-3.38, 8.89, 31.53], [-4.64, 11.49, 31.52], [-5.8, 9.29, 31.36], [-6.59, 10.86, 29.69], [-5.09, 7.83, 29.58], [-2.68, 7.49, 29.66], [-6.03, 14.23, 39.24], [1.59, 7.85, 39.23], [0.44, 5.72, 39.32], [-0.23, 7.07, 37.31], [1.12, 4.37, 37.31], [-5.33, 12.82, 37.43], [-5.99, 14.15, 35.38], [1.55, 7.94, 35.38], [0.44, 5.72, 35.39], [-0.23, 7.05, 33.45], [1.12, 4.39, 33.43], [-5.31, 12.82, 33.44], [-5.98, 14.19, 31.51], [1.53, 7.9, 31.51], [0.45, 5.71, 31.4], [-0.22, 7.02, 29.48], [1.13, 4.45, 29.51], [-5.32, 12.89, 29.55], [0.18, 10.68, 39.24], [-1.07, 13.18, 39.23], [-2.22, 11.04, 39.32], [-2.9, 12.4, 37.31], [-1.54, 9.69, 37.31], [0.89, 9.27, 37.43], [0.22, 10.6, 35.38], [-1.11, 13.27, 35.38], [-2.22, 11.05, 35.39], [-2.87, 12.38, 33.44], [-1.57, 9.72, 33.44], [0.87, 9.27, 33.44], [0.19, 10.6, 31.53], [-1.07, 13.2, 31.52], [-2.22, 11.05, 31.36], [-2.95, 12.54, 29.59], [-1.5, 9.56, 29.59], [0.87, 9.22, 29.55], [-6.92, 7.13, 39.24], [-8.17, 9.63, 39.23], [-4.88, 16.37, 39.32], [3.32, 8.85, 37.31], [-4.21, 15.02, 37.31], [-1.78, 14.6, 37.43], [-6.88, 7.05, 35.38], [-8.21, 9.72, 35.38], [-4.88, 16.37, 35.39], [3.31, 8.83, 33.43], [-4.21, 15.05, 33.45], [-1.77, 14.6, 33.42], [-6.94, 7.11, 31.51], [-8.26, 9.72, 31.48], [-4.9, 16.39, 31.4], [3.29, 8.79, 29.51], [-4.25, 15.08, 29.47], [-1.77, 14.6, 29.65], [-0.71, 3.58, 39.24], [-1.96, 6.08, 39.23], [-3.11, 3.94, 39.32], [-3.78, 5.3, 37.31], [-2.43, 2.59, 37.31], [-0.0, 2.17, 37.43], [-0.67, 3.5, 35.38], [-2.0, 6.17, 35.38], [-3.11, 3.95, 35.39], [-3.76, 5.27, 33.43], [-2.43, 2.62, 33.42], [0.0, 2.17, 33.41], [-0.62, 3.5, 31.48], [-1.94, 6.1, 31.52], [-3.08, 3.92, 31.37], [-3.79, 5.36, 29.58], [-2.3, 2.37, 29.68], [-0.01, 2.17, 29.1]], "relaxed_positions_A": [[-0.0, 13.31, 6.98], [-2.22, 6.66, 6.76], [-2.22, 6.65, 8.97], [-4.44, 6.65, 9.0], [-2.22, 4.44, 9.0], [-0.01, 13.31, 11.23], [-2.22, 6.66, 11.2], [-2.22, 6.66, 13.41], [-4.44, 6.66, 13.41], [-2.22, 4.44, 13.41], [0.0, 13.31, 15.63], [-2.22, 6.66, 15.63], [-2.22, 6.66, 17.85], [-4.44, 6.66, 17.85], [-2.22, 4.44, 17.85], [0.0, 13.31, 20.07], [-2.22, 6.66, 20.07], [-2.22, 6.66, 22.29], [-4.44, 6.66, 22.29], [-2.22, 4.44, 22.29], [-0.05, 13.25, 24.46], [-1.91, 6.66, 24.48], [-2.28, 6.63, 26.61], [-4.44, 6.66, 26.1], [-2.15, 4.41, 26.45], [-4.44, 8.87, 6.98], [-2.22, 11.1, 6.76], [-2.22, 11.09, 8.97], [-4.44, 11.09, 9.0], [-2.22, 8.88, 9.0], [-4.44, 8.87, 11.23], [-2.22, 11.1, 11.2], [-2.22, 11.09, 13.41], [-4.44, 11.09, 13.41], [-2.22, 8.88, 13.41], [-4.44, 8.88, 15.63], [-2.22, 11.09, 15.63], [-2.22, 11.09, 17.85], [-4.44, 11.09, 17.85], [-2.22, 8.88, 17.85], [-4.44, 8.88, 20.07], [-2.22, 11.09, 20.07], [-2.22, 11.09, 22.29], [-4.44, 11.09, 22.29], [-2.22, 8.88, 22.29], [-4.37, 8.93, 24.46], [-2.22, 11.09, 24.49], [-2.22, 11.1, 26.69], [-4.41, 11.13, 26.37], [-2.27, 8.86, 26.46], [-4.44, 13.31, 6.98], [-6.66, 6.66, 6.76], [-2.22, 15.53, 8.97], [-4.44, 15.53, 9.0], [-2.22, 13.31, 9.0], [-4.44, 13.31, 11.23], [-6.66, 6.66, 11.2], [-6.66, 6.66, 13.41], [-4.44, 15.53, 13.41], [-2.22, 13.31, 13.41], [-4.44, 13.31, 15.63], [-6.66, 6.66, 15.63], [-6.66, 6.66, 17.85], [-4.44, 15.53, 17.85], [-2.22, 13.31, 17.85], [-4.44, 13.31, 20.07], [-6.66, 6.66, 20.07], [-6.66, 6.66, 22.29], [-4.44, 15.53, 22.29], [-2.22, 13.31, 22.29], [-4.4, 13.32, 24.49], [-2.54, 15.54, 24.48], [-6.6, 6.68, 26.61], [-4.42, 15.43, 27.1], [-2.17, 13.33, 26.44], [4.44, 8.87, 6.98], [-6.66, 11.1, 6.76], [-6.66, 11.09, 8.97], [-0.0, 2.21, 9.0], [-6.66, 8.88, 9.0], [4.43, 8.87, 11.23], [-6.66, 11.1, 11.2], [-6.66, 11.09, 13.41], [0.0, 2.22, 13.41], [-6.66, 8.88, 13.41], [0.0, 0.0, 15.63], [-6.66, 11.09, 15.63], [-6.66, 11.09, 17.85], [0.0, 2.22, 17.85], [-6.66, 8.88, 17.85], [0.0, 0.0, 20.07], [-6.66, 11.09, 20.07], [-6.66, 11.09, 22.29], [0.0, 2.22, 22.29], [-6.66, 8.88, 22.29], [-4.45, 17.73, 24.4], [-6.9, 11.12, 24.5], [-6.53, 11.09, 26.64], [-0.01, 2.19, 27.28], [-6.73, 8.9, 26.44], [-0.0, 4.44, 6.98], [2.22, 6.66, 6.76], [2.21, 6.65, 8.97], [-0.0, 6.65, 9.0], [2.21, 4.44, 9.0], [-0.01, 4.43, 11.23], [2.22, 6.66, 11.2], [2.22, 6.66, 13.41], [0.0, 6.66, 13.41], [2.22, 4.44, 13.41], [0.0, 4.44, 15.63], [2.22, 6.66, 15.63], [2.22, 6.66, 17.85], [0.0, 6.66, 17.85], [2.22, 4.44, 17.85], [0.0, 4.44, 20.07], [2.22, 6.66, 20.07], [2.22, 6.66, 22.29], [0.0, 6.66, 22.29], [2.22, 4.44, 22.29], [0.02, 4.47, 24.41], [2.23, 6.64, 24.56], [2.22, 6.66, 26.76], [-0.02, 6.73, 27.08], [2.13, 4.44, 26.5], [-0.0, 8.87, 6.98], [-2.22, 2.22, 6.76], [2.21, 11.09, 8.97], [-0.0, 11.09, 9.0], [2.21, 8.88, 9.0], [-0.01, 8.87, 11.23], [-2.22, 2.22, 11.2], [2.22, 11.09, 13.41], [0.0, 11.09, 13.41], [2.22, 8.88, 13.41], [0.0, 8.88, 15.63], [2.22, 11.09, 15.63], [2.22, 11.09, 17.85], [0.0, 11.09, 17.85], [2.22, 8.88, 17.85], [0.0, 8.88, 20.07], [2.22, 11.09, 20.07], [2.22, 11.09, 22.29], [0.0, 11.09, 22.29], [2.22, 8.88, 22.29], [-0.04, 8.87, 24.5], [-1.98, 2.21, 24.5], [2.08, 11.09, 26.64], [-0.04, 11.06, 26.38], [2.29, 8.87, 26.47], [-3.37, 8.9, 39.29], [-4.62, 11.4, 39.28], [-5.77, 9.27, 39.37], [-6.45, 10.62, 37.36], [-5.1, 7.92, 37.36], [-2.66, 7.5, 37.48], [-3.33, 8.83, 35.43], [-4.66, 11.49, 35.43], [-5.77, 9.27, 35.44], [-6.44, 10.59, 33.47], [-5.12, 7.95, 33.46], [-2.67, 7.5, 33.47], [-3.37, 8.87, 31.55], [-4.67, 11.49, 31.55], [-5.8, 9.3, 31.41], [-6.61, 10.87, 29.72], [-5.05, 7.83, 29.63], [-2.67, 7.44, 29.66], [-6.03, 14.23, 39.29], [1.59, 7.85, 39.28], [0.44, 5.72, 39.37], [-0.23, 7.07, 37.36], [1.12, 4.37, 37.36], [-5.33, 12.82, 37.48], [-5.99, 14.15, 35.43], [1.55, 7.94, 35.43], [0.44, 5.72, 35.44], [-0.23, 7.06, 33.49], [1.13, 4.39, 33.48], [-5.31, 12.82, 33.48], [-5.99, 14.2, 31.54], [1.55, 7.89, 31.54], [0.44, 5.7, 31.5], [-0.17, 6.92, 29.5], [1.07, 4.4, 29.59], [-5.39, 12.93, 29.57], [0.18, 10.68, 39.29], [-1.07, 13.18, 39.28], [-2.22, 11.04, 39.37], [-2.9, 12.4, 37.36], [-1.55, 9.69, 37.36], [0.89, 9.27, 37.48], [0.22, 10.6, 35.43], [-1.11, 13.27, 35.43], [-2.22, 11.05, 35.44], [-2.87, 12.36, 33.46], [-1.57, 9.73, 33.46], [0.87, 9.27, 33.48], [0.22, 10.6, 31.55], [-1.07, 13.22, 31.55], [-2.22, 11.05, 31.36], [-3.04, 12.68, 29.74], [-1.4, 9.42, 29.73], [0.94, 9.17, 29.57], [-6.92, 7.13, 39.29], [-8.17, 9.63, 39.28], [-4.88, 16.37, 39.37], [3.32, 8.85, 37.36], [-4.21, 15.02, 37.36], [-1.78, 14.6, 37.48], [-6.88, 7.05, 35.43], [-8.21, 9.72, 35.43], [-4.88, 16.37, 35.44], [3.31, 8.83, 33.48], [-4.21, 15.04, 33.49], [-1.77, 14.59, 33.47], [-6.93, 7.1, 31.54], [-8.23, 9.72, 31.55], [-4.88, 16.39, 31.5], [3.35, 8.85, 29.59], [-4.29, 15.19, 29.49], [-1.76, 14.64, 29.64], [-0.71, 3.58, 39.29], [-1.96, 6.08, 39.28], [-3.11, 3.94, 39.37], [-3.78, 5.3, 37.36], [-2.43, 2.59, 37.36], [-0.0, 2.17, 37.48], [-0.67, 3.5, 35.43], [-2.0, 6.17, 35.43], [-3.11, 3.95, 35.44], [-3.76, 5.27, 33.46], [-2.44, 2.62, 33.47], [-0.0, 2.17, 33.47], [-0.65, 3.49, 31.54], [-1.95, 6.11, 31.55], [-3.08, 3.92, 31.43], [-3.81, 5.36, 29.63], [-2.28, 2.36, 29.71], [-0.01, 2.18, 29.03]], "largest_force_eV_per_A": 0.037}, "run_times": ["structure search with the learned potential PET-MAD and D3 (240 atoms): 514 s on 16 vCPUs (AMD EPYC).", "r²SCAN+rVV10 potentials and edges of a bulk crystal in our DFT code (5 atoms): 3 s on 16 vCPUs (AMD EPYC).", "HSE06 band edges of a bulk crystal in our DFT code (5 atoms): 7 s on 16 vCPUs (Intel Xeon).", "r²SCAN+rVV10 relaxation of a slab in our DFT code, 5 runs (90 to 240 atoms): 59 to 2,969 s each on 16 vCPUs (AMD EPYC, Intel Xeon).", "r²SCAN+rVV10 single point of a slab in our DFT code, 2 runs (240 atoms): 620 to 663 s each on 60 vCPUs (Intel Xeon).", "r²SCAN+rVV10 single point of a slab in our DFT code, 3 runs (90 to 150 atoms): 60 to 456 s each on 16 vCPUs (AMD EPYC)."]}